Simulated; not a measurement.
{"material": "P6₃/mmc SrIn₂P₂(0001) on P6₃/mmc MoTe₂(0001)", "family": "junctions of semiconductors and insulators", "design": {"substrate": "MoTe2", "film": "SrIn2P2", "fit": 1}, "method": "One abrupt interface between two stoichiometric slabs in vacuum, at 0 K, with the film strained to the substrate. Indices are on the axes of each space group's standard setting. Each crystal was relaxed beforehand in r²SCAN+rVV10 in VASP. The learned potential PET-MAD ranked its faces and endings, and with D3 chose the arrangement, and but for magnetic metals and some other magnets set the film's thinning and inner displacements and each slab's far face, which DFT holds as they are. r²SCAN+rVV10 in our DFT code (PAW, 480 eV, dipole correction) relaxed up to 6 Å on each side of the interface, and the same atoms of each slab alone, for up to three pairs of endings. The values are those of the pair with the highest work of separation less the cost of its two cuts, which is the potential's less what the bare slabs gain in DFT. Band edges are those of the unstrained bulk crystals in HSE06, plus any spin–orbit shift from r²SCAN in VASP, lined up by the atoms' potentials in each slab's middle, and followed to the interface along any field there.", "check_against_measurements": {"summary": "The valence offsets were compared with published measurements on 103 pairs, whatever face was measured, and the conduction offsets on 40, many of them derived from measured gaps. They were 0.91 and 0.93 eV off (root mean square). Half of the valence offsets were within 0.38 eV, but 19 missed by over 1 eV, and the worst by 3.9 eV. Sorted afterwards, those with a face that is said to be made neutral by a partly filled plane, or with a warning of a field, did no better than predicting no change, and those with a gap of over 6 eV were about 1.2 eV off. The work and the dipole are unchecked. About a fifth of the library was added after this comparison: most of its magnets, ordered alloys and semimetals, every crystal of over 24 atoms, and those with Pr, Nd or a noble gas.", "properties": {"valence offset": {"bar": "missed, with a mean error in a change of 0.92 eV, against a bar of 0.35 and 1.76 for predicting no change", "least_change_taken_as_resolved": "0.95 eV"}, "conduction offset": {"bar": "missed, with a mean error in a change of 0.70 eV, against a bar of 0.35 and 1.42 for predicting no change", "least_change_taken_as_resolved": "0.95 eV"}}}, "warnings": ["Nothing tests how far the two crystals would react in time, or whether this interface could be grown. Other faces, endings or oxygen contents can give very different values."], "caution": "Some of these results are doubtful; see the notes after them.", "substrate": {"formula": "MoTe2", "space_group": "P6_3/mmc", "lattice_lengths_A": [3.546, 3.546, 14.239], "face": "(0001)", "cells_in_the_ending": 1, "outer_planes_before_relaxing": "Te, Mo at 1.8 Å", "on_the_relaxed_bare_face": "each element's outermost atom lies at a depth of 0.0 Å for Te and 1.8 Å for Mo", "hse06_gap_eV": 1.21, "r2scan_rvv10_gap_without_spin_orbit_coupling_eV": 0.9, "spin_orbit_coupling_included": true, "bare_ionisation_energy_eV": 5.14, "bare_electron_affinity_eV": 3.93}, "film": {"formula": "SrIn2P2", "space_group": "P6_3/mmc", "lattice_lengths_A": [4.108, 4.108, 17.88], "face": "(0001)", "cells_in_the_ending": 1, "outer_planes_before_relaxing": "In, P at 1.1 Å", "on_the_relaxed_bare_face": "each element's outermost atom lies at a depth of 0.0 Å for In, 1.7 Å for P and 3.7 Å for Sr", "note": "The lattice lengths are the unstrained crystal's, and the bare levels the strained film's.", "hse06_gap_eV": 1.0, "r2scan_rvv10_gap_without_spin_orbit_coupling_eV": 0.78, "spin_orbit_coupling_included": true, "bare_ionisation_energy_eV": 4.51, "bare_electron_affinity_eV": 3.51}, "fit": "3 cells of SrIn₂P₂(0001) on 4 of MoTe₂(0001), with [01-10] along [11-20], in 43.6 Å² and 93 atoms; the film is strained by −0.3% and −0.3% in the plane and +0.3% along its normal", "values": {"valence_offset_eV": 0.58, "conduction_offset_eV": 0.37, "work_of_separation_J_per_m2": 0.76, "shortest_distance_across_A": 3.01, "interface_dipole_eV": -0.05, "alignment": "staggered (type II), with the lower conduction edge in MoTe₂ and the higher valence edge in SrIn₂P₂"}, "standard_errors": {}, "definitions": {"valence_offset_eV": "The film's valence edge less the substrate's.", "conduction_offset_eV": "The film's conduction edge less the substrate's.", "work_of_separation_J_per_m2": "The energy to part the interface into two relaxed slabs, with the film still strained.", "shortest_distance_across_A": "The shortest distance between an atom of the substrate and one of the film.", "interface_dipole_eV": "How far joining raises the film's levels against the substrate's, from where a common vacuum level puts them."}, "search": ["the learned potential PET-MAD, with D3's dispersion, relaxed 32 placings, and has a work of separation of 0.77 J/m² for this one", "MoTe₂ ends, before relaxing and in one cell of its face, in Te, Mo at 1.8 Å", "SrIn₂P₂ ends, before relaxing and in one cell of its face, in In, P at 1.1 Å"], "other_endings": [], "bonding": "shortest distance across 3.01 Å (In–Te, the film's atom first); contacts within 1.17 times their covalent radii and 0.7 Å of both atoms' shortest: In–Te 2.3 per nm² at 3.01 Å", "structure": {"cell_A": [[7.092, 0.0, 0.0], [-3.546, 6.142, 0.0], [0.0, 0.0, 67.2]], "symbols": "Te Mo Te Te Mo Te Te Mo Te Te Mo Te Te Mo Te Te Mo Te Te Mo Te Te Mo Te Te Mo Te Te Mo Te Te Mo Te Te Mo Te Te Mo Te Te Mo Te Te Mo Te Te Mo Te In P Sr P In In P Sr P In In P Sr P In In P Sr P In In P Sr P In In P Sr P In In P Sr P In In P Sr P In In P Sr P In", "substrate_atoms": 48, "positions_from_the_learned_potential_A": [[1.77, 1.02, 7.69], [-0.01, 2.05, 9.48], [1.77, 1.02, 11.27], [0.0, 2.05, 14.75], [1.77, 1.02, 16.55], [0.0, 2.05, 18.34], [1.77, 1.02, 21.87], [0.0, 2.05, 23.67], [1.77, 1.02, 25.46], [0.0, 2.02, 28.96], [1.77, 1.01, 30.77], [0.01, 2.05, 32.54], [-0.0, 4.09, 7.69], [-1.78, 5.12, 9.48], [-0.01, 4.09, 11.27], [-1.77, 5.12, 14.75], [0.0, 4.09, 16.55], [-1.77, 5.12, 18.34], [0.0, 4.09, 21.87], [-1.77, 5.12, 23.67], [0.0, 4.09, 25.46], [-1.79, 5.11, 28.96], [-0.0, 4.08, 30.71], [-1.76, 5.09, 32.54], [5.31, 1.02, 7.69], [3.54, 2.05, 9.48], [5.31, 1.02, 11.27], [3.55, 2.05, 14.75], [5.32, 1.02, 16.55], [3.55, 2.05, 18.34], [5.32, 1.02, 21.87], [3.55, 2.05, 23.67], [5.32, 1.02, 25.46], [3.54, 2.04, 28.96], [5.32, 1.02, 30.77], [3.54, 2.03, 32.53], [3.54, 4.09, 7.69], [1.77, 5.12, 9.48], [3.54, 4.09, 11.27], [1.77, 5.12, 14.75], [3.55, 4.09, 16.55], [1.77, 5.12, 18.34], [3.55, 4.09, 21.87], [1.77, 5.12, 23.67], [3.55, 4.09, 25.46], [1.78, 5.12, 28.96], [3.54, 4.09, 30.77], [1.75, 5.1, 32.54], [5.88, 2.04, 59.51], [3.52, 6.13, 58.3], [1.16, 2.04, 56.37], [5.88, 2.04, 54.38], [3.52, 6.13, 53.24], [3.52, 6.13, 50.46], [5.88, 2.04, 49.32], [1.16, 2.04, 47.37], [3.52, 6.13, 45.42], [5.88, 2.04, 44.28], [5.88, 2.04, 41.5], [3.52, 6.13, 40.36], [1.15, 2.04, 38.42], [5.91, 2.03, 36.44], [3.52, 6.13, 35.12], [2.34, 4.09, 59.51], [3.52, 2.04, 58.3], [4.7, 4.09, 56.37], [2.34, 4.08, 54.38], [3.52, 2.04, 53.24], [3.52, 2.04, 50.46], [2.34, 4.09, 49.32], [4.7, 4.09, 47.37], [3.52, 2.04, 45.42], [2.34, 4.09, 44.28], [2.34, 4.09, 41.5], [3.52, 2.04, 40.36], [4.71, 4.09, 38.43], [2.34, 4.11, 36.44], [3.52, 2.04, 35.51], [-1.21, 6.13, 59.51], [-0.03, 4.09, 58.3], [1.16, 6.13, 56.37], [-1.21, 6.13, 54.38], [-0.03, 4.08, 53.24], [-0.02, 4.08, 50.46], [-1.21, 6.13, 49.32], [1.16, 6.14, 47.37], [-0.02, 4.09, 45.42], [-1.21, 6.14, 44.28], [-1.21, 6.13, 41.5], [-0.02, 4.09, 40.36], [1.16, 6.12, 38.43], [-1.23, 6.12, 36.44], [-0.02, 4.08, 35.19]], "relaxed_positions_A": [[1.77, 1.02, 7.69], [-0.01, 2.05, 9.48], [1.77, 1.02, 11.27], [0.0, 2.05, 14.75], [1.77, 1.02, 16.55], [0.0, 2.05, 18.34], [1.77, 1.02, 21.87], [0.0, 2.05, 23.67], [1.77, 1.02, 25.46], [-0.0, 2.02, 28.94], [1.75, 1.0, 30.76], [0.0, 2.06, 32.54], [-0.0, 4.09, 7.69], [-1.78, 5.12, 9.48], [-0.01, 4.09, 11.27], [-1.77, 5.12, 14.75], [0.0, 4.09, 16.55], [-1.77, 5.12, 18.34], [0.0, 4.09, 21.87], [-1.77, 5.12, 23.67], [0.0, 4.09, 25.46], [-1.8, 5.12, 28.94], [-0.01, 4.09, 30.69], [-1.77, 5.09, 32.54], [5.31, 1.02, 7.69], [3.54, 2.05, 9.48], [5.31, 1.02, 11.27], [3.55, 2.05, 14.75], [5.32, 1.02, 16.55], [3.55, 2.05, 18.34], [5.32, 1.02, 21.87], [3.55, 2.05, 23.67], [5.32, 1.02, 25.46], [3.54, 2.04, 28.98], [5.33, 1.01, 30.76], [3.54, 2.04, 32.53], [3.54, 4.09, 7.69], [1.77, 5.12, 9.48], [3.54, 4.09, 11.27], [1.77, 5.12, 14.75], [3.55, 4.09, 16.55], [1.77, 5.12, 18.34], [3.55, 4.09, 21.87], [1.77, 5.12, 23.67], [3.55, 4.09, 25.46], [1.77, 5.12, 28.94], [3.53, 4.1, 30.76], [1.73, 5.11, 32.54], [5.89, 2.04, 59.52], [3.52, 6.13, 58.31], [1.16, 2.04, 56.37], [5.89, 2.04, 54.39], [3.53, 6.13, 53.25], [3.53, 6.13, 50.47], [5.89, 2.04, 49.33], [1.16, 2.04, 47.38], [3.53, 6.13, 45.42], [5.89, 2.04, 44.28], [5.89, 2.04, 41.51], [3.53, 6.13, 40.37], [1.14, 2.04, 38.43], [5.91, 2.03, 36.46], [3.53, 6.13, 35.17], [2.34, 4.08, 59.52], [3.52, 2.04, 58.31], [4.71, 4.08, 56.37], [2.34, 4.08, 54.39], [3.53, 2.04, 53.25], [3.53, 2.04, 50.47], [2.34, 4.09, 49.33], [4.71, 4.09, 47.38], [3.53, 2.04, 45.42], [2.34, 4.09, 44.28], [2.34, 4.09, 41.51], [3.53, 2.04, 40.37], [4.72, 4.1, 38.43], [2.34, 4.1, 36.46], [3.53, 2.04, 35.54], [-1.2, 6.13, 59.52], [-0.02, 4.08, 58.31], [1.16, 6.13, 56.37], [-1.2, 6.13, 54.39], [-0.02, 4.08, 53.25], [-0.02, 4.08, 50.47], [-1.2, 6.13, 49.33], [1.16, 6.13, 47.38], [-0.02, 4.09, 45.42], [-1.2, 6.13, 44.28], [-1.2, 6.13, 41.51], [-0.02, 4.08, 40.37], [1.17, 6.11, 38.43], [-1.21, 6.12, 36.46], [-0.02, 4.09, 35.21]], "largest_force_eV_per_A": 0.018}, "notes_on_the_results": {"warnings": ["The slab of SrIn₂P₂ carries a field, by which its levels are put 0.18 eV lower at the interface than in its middle. The values are less sure for that.", "Alone, the slab of SrIn₂P₂ has states deep in its gap, as a face that isn't fully reconstructed does. Its bare levels, the dipole and the work may therefore be far from a real surface's, and so may the line-up where the crystals hardly bond.", "The joined cell has next to no gap in r²SCAN, so the offsets depend on how the states there are filled."]}, "run_times": ["structure search with the learned potential PET-MAD and D3 (93 atoms): 135 s on 16 vCPUs (AMD EPYC).", "r²SCAN+rVV10 potentials and edges of a bulk crystal in our DFT code, 2 runs (6 to 10 atoms): 4 to 7 s each on 16 vCPUs (AMD EPYC, Intel Xeon).", "HSE06 band edges of a bulk crystal in our DFT code, 2 runs (6 to 10 atoms): 7 to 31 s each on 16 vCPUs (AMD EPYC, Intel Xeon).", "r²SCAN+rVV10 relaxation of a slab in our DFT code, 3 runs (45 to 93 atoms): 36 to 350 s each on 16 vCPUs (AMD EPYC, Intel Xeon).", "r²SCAN+rVV10 single point of a slab in our DFT code, 3 runs (45 to 93 atoms): 31 to 202 s each on 16 vCPUs (AMD EPYC)."]}